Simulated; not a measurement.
{"formula": "Fr2GdAgCl6", "space_group": "Fm-3m", "property": "magnetic ordering temperature, exchange couplings and magnons", "method": {"name": "r²SCAN+rVV10 fit to collinear orders' energies, with a classical Monte Carlo", "program": "The DFT code and UppASD 6.0.2", "known_error": "Our tests had too few crystals with such spins to give its error."}, "notes": ["These values belong to the calculated collinear order, which may well not be the real one, and another order would have others.", "The couplings are from the energies of collinear orders, with the relaxed crystal held. 8 runs were made, in cells of up to 40 atoms. The k-meshes have 9 to 27 points.", "The model leaves out anisotropy, which can hold a collinear order against a small gain.", "The Curie–Weiss temperature is much rougher than an ordering temperature, and can have the wrong sign where couplings compete.", "A coupling's neighbours are the number of such pairs that an atom of its first site has, on average.", "With the same couplings, quantum spins S would have mean-field and Curie–Weiss temperatures (S + 1)/S times as large as these classical ones.", "The model leaves out the spins' dipolar energy, which matters where they order at a few kelvin.", "The values leave out spin–orbit coupling.", "The remaining notes are on the crystal's structure and ground state.", "Nearly all the compounds of Fr from which the hull is built are copies of like elements' compounds, so a missing competing phase is likelier than usual.", "The gap of a halide in r²SCAN+rVV10 is typically 25 to 35% too narrow, by our tests.", "With spin–orbit coupling a gap in r²SCAN+rVV10 is usually too narrow, so it needn't be nearer the real one than the gap without.", "r²SCAN+rVV10 can choose the wrong magnetic order, or give one to a crystal that really has none."], "caution": "Some of these results are doubtful; see the notes after them.", "structure": {"cell": {"a": 10.72}, "sites": [["Fr", "8c", 0.25, 0.25, 0.25], ["Ag", "4a", 0, 0, 0], ["Gd", "4b", 0.5, 0.5, 0.5], ["Cl", "24e", 0.2526, 0, 0]], "relaxed_in": "r²SCAN+rVV10", "starting_structure": "a guess, made by putting other elements into another crystal's structure, with its cell estimated from like compounds, by learned potentials and a fit to DFT's volumes"}, "values": {"curie_temperature_K": null, "mean_field_temperature_K": null, "curie_weiss_temperature_K": -0.71, "model_keeps_the_order": false, "magnon_bandwidth_meV": null, "mean_spins_with_what_they_induce_μB": {"Gd": 7.0}, "chief_couplings": [{"pair": "Gd–Gd", "distance_Å": 7.58, "neighbours": 12, "J_meV": -0.02}]}, "ground_state": {"method": "r²SCAN+rVV10", "program": "dft", "energy_above_hull_meV_per_atom": 0, "magnetic_order": "ferromagnetic", "kind_of_order_is_decided_in_this_method": false}, "notes_on_the_results": {"notes": ["They are fitted to E = −Σ J e·e over pairs of unit vectors, so a positive J favours parallel spins. There is 1 coupling, out to 7.6 Å, which takes in those of longer bonds. The fit misses the energies by 0.00 meV per spin, where those energies span 0.12 meV per spin. One of the orders lies 0.12 meV per spin below the calculated order.", "All of one atom's couplings add up to: Gd −0.18 meV.", "Cooled in UppASD, the model ends in a spiral or canted state, 0.12 meV per spin below this order. In that state the Gd–Gd pairs at 7.58 Å that are parallel in this order have a mean cosine of −0.33.", "In a classical Monte Carlo (UppASD) the cooled state orders at 0.08 K, against 0.24 K in mean field. Since that state isn't the collinear order that was calculated, neither of its temperatures is given as a value. In one direction its order has next to no stiffness, since its layers or chains are hardly coupled or since couplings cancel, and a lone layer or chain of such spins never quite orders. So the Monte Carlo's figure is only an estimate: the temperature at which the order spreads across the finite sample that was simulated, or across one of its layers. Whether and where the real crystal orders would depend on its anisotropy and on quantum fluctuations, which are left out.", "The remaining notes are on the crystal's structure and ground state.", "The magnetic order is undecided, since the lowest states are too close to rank with confidence. The spins lie 7.6 Å or more apart and hardly couple, so they would be paramagnetic at all but the lowest temperatures."]}, "run_times": {"this_property": ["r²SCAN+rVV10 single point, 4 runs (20 atoms, spin-polarised): from 91 s to 2.9 min (both of those: 25 k-points) on 4 vCPUs, summing to 8.4 min.", "r²SCAN+rVV10 single point, 4 runs (40 atoms, spin-polarised): from 1.7 min to 2.5 min (both of those: 9 k-points) on 16 vCPUs (Intel Xeon), summing to 8.8 min.", "UppASD, classical Heisenberg Monte Carlo temperature scan with the model's ground state (1 spin and 6 couplings per cell, supercells of some thousands of spins): 25 s on 16 vCPUs (AMD EPYC).", "Together these used 3.0 vCPU-hours."]}}